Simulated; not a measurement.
{"formula": "FrYMnSe3", "space_group": "Cmcm", "property": "effective masses", "method": {"name": "r²SCAN+rVV10 without spin–orbit coupling or phonons, as the bare bands' conductivity masses, averaged over each edge's carriers at 300 K", "program": "The DFT code and BoltzTraP2 26.3.1"}, "notes": ["A carrier's mass is the harmonic mean over directions.", "The distance to the next band is the least at one k-point, among the states within 0.1 eV of the edge.", "The masses are averaged over magnetic domains.", "Spin–orbit coupling on its heavy atoms can change the masses markedly.", "The moments are held in their order, which a real crystal may have lost at 300 K. Another order, even of nearly the same energy, can halve or double a heavy mass.", "The remaining notes are on the crystal's structure and ground state.", "Nearly all the compounds of Fr from which the hull is built are copies of like elements' compounds, so a missing competing phase is likelier than usual.", "Without a U, the gap in r²SCAN+rVV10 of a compound with moments on an open d shell can be several times too narrow.", "r²SCAN+rVV10 can choose the wrong magnetic order, or give one to a crystal that really has none."], "caution": "Some of these results are doubtful; see the notes after them.", "structure": {"cell": {"a": 4.178, "b": 16.089, "c": 11.035}, "sites": [["Fr", "4c", 0, 0.2606, 0.25], ["Y", "4a", 0, 0, 0], ["Mn", "4c", 0, 0.5407, 0.25], ["Se", "4c", 0, 0.9492, 0.25], ["Se", "8f", 0, 0.3828, 0.5545]], "relaxed_in": "r²SCAN+rVV10", "starting_structure": "a guess, made by putting other elements into another crystal's structure, with its cell estimated from like compounds, by learned potentials and a fit to DFT's volumes"}, "values": {"electron_mass_mₑ": 2.3, "electron_masses_by_direction_mₑ": {"along c": 1.4, "along a": 1.9, "along b": 26}, "electron_density_of_states_mass_mₑ": 4.0, "effective_density_of_conduction_states_at_300_K_per_cm3": 2e+20, "distance_to_the_next_conduction_band_of_its_spin_eV": 0.02, "hole_mass_mₑ": 3.8, "hole_masses_by_direction_mₑ": {"along b": 2.9, "along a": 4.3, "along c": 5.0}, "hole_density_of_states_mass_mₑ": 7.3, "effective_density_of_valence_states_at_300_K_per_cm3": 5e+20, "distance_to_the_next_valence_band_of_its_spin_eV": 0.0}, "ground_state": {"method": "r²SCAN+rVV10", "program": "dft", "energy_above_hull_meV_per_atom": 0, "magnetic_order": "antiferromagnetic"}, "notes_on_the_results": {"notes": ["The magnetic cell is twice as large as the crystal's primitive cell. That folds the bands, so the next band can be the same one, brought from another wavevector."], "on_the_method": {"known_error": "We have no test on magnets or on bands as narrow as its holes', whose masses depend strongly on the functional, and whose real carriers often hop as small polarons."}}, "run_times": {"this_property": ["r²SCAN+rVV10 single point with band energies, 7 runs (24 atoms, 60 k-points, spin-polarised): from 3.6 min (bands at 2 k-points) to 18 min (bands at 320 k-points) on 16 vCPUs, summing to 60 min.", "BoltzTraP2, band interpolation and Boltzmann transport (24 atoms, 24 bands, 635 irreducible k-points): 14 s on 4 vCPUs (AMD EPYC).", "Together these used 16 vCPU-hours."]}}